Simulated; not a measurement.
{"material": "P3₂21 SiO₂(01-11) on Ia-3 In₂O₃(100)", "family": "junctions of semiconductors and insulators", "design": {"substrate": "In2O3", "film": "SiO2", "fit": 1}, "method": "One abrupt interface between two stoichiometric slabs in vacuum, at 0 K, with the film strained to the substrate. Indices are on the axes of each space group's standard setting. Each crystal was relaxed beforehand in r²SCAN+rVV10 in VASP. The learned potential PET-MAD ranked its faces and endings, and with D3 chose the arrangement, and but for magnetic metals and some other magnets set the film's thinning and inner displacements and each slab's far face, which DFT holds as they are. r²SCAN+rVV10 in our DFT code (PAW, 480 eV, dipole correction) relaxed up to 6 Å on each side of the interface, and the same atoms of each slab alone, for up to three pairs of endings. The values are those of the pair with the highest work of separation less the cost of its two cuts, which is the potential's less what the bare slabs gain in DFT. That pair's bare film is then compared, by its shape, with a table, made once beforehand, of the substrates that this library's calculations relaxed for the same cut of its face. Here the most like of them lies clearly above the lowest in a cell that tiles this one, of those with no more paired anions. So the film is also started from that lowest slab, strained to fit, and relaxed and run in the same way as the search's. It ends 0.28 J/m² lower, so the work of separation, the film's bare levels and the dipole are that film's. The field that carries the film's band edges to the interface in the joined cell is still fitted with the search's own film. Band edges are those of the unstrained bulk crystals in HSE06, plus any spin–orbit shift, lined up by the atoms' potentials in each slab's middle, and followed to the interface along any field there. The spin–orbit shifts of In₂O₃ are from r²SCAN in VASP.", "check_against_measurements": {"summary": "The valence offsets were compared with published measurements on 103 pairs, whatever face was measured, and the conduction offsets on 40, many of them derived from measured gaps. They were 0.91 and 0.93 eV off (root mean square). Half of the valence offsets were within 0.38 eV, but 19 missed by over 1 eV, and the worst by 3.9 eV. Sorted afterwards, those with a face that is said to be made neutral by a partly filled plane, or with a warning of a field, did no better than predicting no change, and those with a gap of over 6 eV were about 1.2 eV off. The work and the dipole are unchecked. About a fifth of the library was added after this comparison: most of its magnets, ordered alloys and semimetals, every crystal of over 24 atoms, and those with Pr, Nd or a noble gas.", "properties": {"valence offset": {"bar": "missed, with a mean error in a change of 0.92 eV, against a bar of 0.35 and 1.76 for predicting no change", "least_change_taken_as_resolved": "0.95 eV"}, "conduction offset": {"bar": "missed, with a mean error in a change of 0.70 eV, against a bar of 0.35 and 1.42 for predicting no change", "least_change_taken_as_resolved": "0.95 eV"}}}, "warnings": ["Only those faces of In₂O₃ that have small cells were tried, so it may have one of lower energy.", "Nothing tests how far the two crystals would react in time, or whether this interface could be grown. Other faces, endings or oxygen contents can give very different values."], "caution": "Some of these results are doubtful; see the notes after them.", "substrate": {"formula": "In2O3", "space_group": "Ia-3", "lattice_lengths_A": [10.15, 10.15, 10.15], "face": "(100)", "cells_in_the_ending": 1, "outer_planes_before_relaxing": "O₂, In₂ at 1.2 Å, In₂ at 1.5 Å, O₆ at 2.3 Å (the cut goes through a plane of O₈, and leaves it partly filled, with O₂)", "on_the_relaxed_bare_face": "each element's outermost atom lies at a depth of 0.0 Å for O and 1.2 Å for In", "hse06_gap_eV": 2.6, "r2scan_rvv10_gap_without_spin_orbit_coupling_eV": 1.61, "spin_orbit_coupling_included": true, "bare_ionisation_energy_eV": 8.43, "bare_electron_affinity_eV": 5.82}, "film": {"formula": "SiO2", "space_group": "P3_221", "lattice_lengths_A": [4.874, 4.874, 5.383], "face": "(01-11)", "cells_in_the_ending": 1, "outer_planes_before_relaxing": "O, SiO at 0.9 Å, SiO₂ at 1.3 Å, SiO at 1.7 Å", "on_the_relaxed_bare_face": "each element's outermost atom lies at a depth of 0.0 Å for O and 0.9 Å for Si", "note": "The lattice lengths are the unstrained crystal's, and the bare levels the strained film's.", "hse06_gap_eV": 7.86, "r2scan_rvv10_gap_without_spin_orbit_coupling_eV": 6.59, "spin_orbit_coupling_included": false, "bare_ionisation_energy_eV": 9.17, "bare_electron_affinity_eV": 1.31}, "fit": "3 cells of SiO₂(01-11) on 1 of In₂O₃(100), with [10-1-1] along [001], in 103.0 Å² and 322 atoms; the film is strained by +4.9% and −1.8% in the plane and +0.1% along its normal", "values": {"valence_offset_eV": -2.44, "conduction_offset_eV": 2.82, "work_of_separation_J_per_m2": 1.59, "shortest_distance_across_A": 1.58, "interface_dipole_eV": -1.69, "alignment": "straddling (type I), with the lower conduction edge in In₂O₃ and the higher valence edge in In₂O₃"}, "standard_errors": {}, "definitions": {"valence_offset_eV": "The film's valence edge less the substrate's.", "conduction_offset_eV": "The film's conduction edge less the substrate's.", "work_of_separation_J_per_m2": "The energy to part the interface into two relaxed slabs, with the film still strained.", "shortest_distance_across_A": "The shortest distance between an atom of the substrate and one of the film.", "interface_dipole_eV": "How far joining raises the film's levels against the substrate's, from where a common vacuum level puts them."}, "search": ["the learned potential PET-MAD, with D3's dispersion, relaxed 96 placings of 2 pairs of endings, and has a work of separation of 1.89 J/m² for this one, against its own bare slabs", "In₂O₃ ends, before relaxing and in one cell of its face, in O₂, In₂ at 1.2 Å, In₂ at 1.5 Å, O₆ at 2.3 Å (the cut goes through a plane of O₈, and leaves it partly filled, with O₂)", "SiO₂ ends, before relaxing and in one cell of its face, in O, SiO at 0.9 Å, SiO₂ at 1.3 Å, SiO at 1.7 Å", "SiO₂ is chiral, and the search may have laid it in either hand"], "other_endings": ["with In₂O₃ ending in O, In₂ at 1.2 Å, In₂ at 1.5 Å, O₇ at 2.4 Å (the cut goes through a plane of O₈, and leaves it partly filled, with O), the search's own cells rank 0.24 J/m² behind in the same DFT, and that pair was taken no further"], "bonding": "shortest distance across 1.58 Å (Si–O, the film's atom first); contacts within 1.17 times their covalent radii and 0.7 Å of both atoms' shortest: Si–O 1.9 per nm² at 1.58–1.60 Å, O–In 3.9 per nm² at 2.02–2.33 Å", "structure": {"cell_A": [[10.15, 0.0, 0.0], [0.0, 10.15, 0.0], [0.0, 0.0, 56.0]], "symbols": "O O In In In In O O O O O O O O O O In In In In In In In In O O O O O O O O O O O O In In In In In In In In O O O O O O O O O O O O In In In In In In In In O O O O O O O O O O O O In In In In In In In In O O O O O O O O O O O O In In In In In In In In O O O O O O O O O O O O In In In In In In In In O O O O O O O O O O O O In In In In In In In In O O O O O O O O O O In In In In O O O Si O O Si O O Si O O Si O O Si O O Si O O Si O O Si O O Si O O Si O O Si O O Si O O Si O O Si O O Si O O Si O O Si O O Si O O Si O O Si O O Si O O Si O O Si O O Si O O Si O O Si O O Si O O Si O O Si O O Si O O Si O O Si O O Si O O Si O O Si O O Si O O Si O O Si O O Si O O Si O O Si O O Si O O Si O O Si O O Si O O Si O O Si O O Si O O Si O O Si O O Si O O Si O O Si O O Si O", "substrate_atoms": 160, "positions_from_the_learned_potential_A": [[8.84, 6.26, 7.04], [6.41, 3.89, 7.04], [5.58, 2.58, 8.25], [9.66, 7.57, 8.25], [2.54, 10.15, 8.8], [7.62, 5.08, 8.27], [1.37, 8.39, 8.94], [8.96, 3.63, 9.28], [6.27, 6.53, 9.28], [3.72, 1.76, 8.94], [8.68, 9.07, 9.3], [6.56, 1.08, 9.31], [6.18, 3.77, 9.89], [1.16, 1.14, 9.79], [9.04, 6.38, 9.89], [3.92, 9.01, 9.79], [7.53, 7.68, 10.55], [7.7, 2.47, 10.55], [2.54, 2.45, 10.7], [2.54, 7.7, 10.71], [5.19, 0.32, 10.65], [9.93, 4.76, 10.74], [10.04, 9.84, 10.65], [5.3, 5.39, 10.73], [9.04, 1.22, 11.65], [3.9, 3.89, 11.57], [6.19, 8.94, 11.65], [1.18, 6.27, 11.57], [3.56, 1.08, 11.96], [1.52, 9.07, 11.96], [6.69, 6.25, 12.09], [8.54, 3.91, 12.09], [3.91, 6.62, 11.91], [6.31, 1.55, 12.11], [8.92, 8.61, 12.11], [1.17, 3.53, 11.91], [2.54, 5.07, 12.82], [7.61, 0.0, 12.87], [9.8, 2.53, 13.19], [0.31, 7.62, 13.17], [5.43, 7.62, 13.19], [4.77, 2.53, 13.17], [7.61, 5.08, 13.56], [2.54, 0.0, 13.53], [6.28, 3.51, 14.29], [3.87, 8.58, 14.29], [1.2, 1.57, 14.29], [8.95, 6.64, 14.29], [6.64, 9.04, 14.38], [8.58, 1.11, 14.38], [3.51, 3.96, 14.38], [1.57, 6.19, 14.38], [1.11, 8.95, 14.75], [6.19, 6.28, 14.75], [3.96, 1.2, 14.75], [9.04, 3.87, 14.75], [2.54, 2.54, 15.72], [2.54, 7.61, 15.72], [7.61, 7.61, 15.72], [7.61, 2.54, 15.72], [0.0, 5.42, 15.72], [5.08, 9.81, 15.72], [5.08, 4.73, 15.72], [0.0, 0.34, 15.72], [3.96, 6.28, 16.69], [9.04, 8.95, 16.69], [1.11, 3.87, 16.69], [6.19, 1.2, 16.69], [8.58, 6.19, 17.06], [6.64, 3.96, 17.06], [1.57, 1.11, 17.06], [3.51, 9.04, 17.06], [8.95, 1.57, 17.15], [1.2, 6.64, 17.15], [3.87, 3.51, 17.15], [6.28, 8.58, 17.15], [7.61, 0.0, 17.92], [2.54, 5.08, 17.92], [4.73, 7.61, 18.26], [5.42, 2.54, 18.26], [0.34, 2.54, 18.26], [9.81, 7.61, 18.26], [2.54, 0.0, 18.6], [7.61, 5.08, 18.6], [1.2, 8.58, 19.37], [8.95, 3.51, 19.37], [6.28, 6.64, 19.37], [3.87, 1.57, 19.37], [1.57, 3.96, 19.46], [3.51, 6.19, 19.46], [8.58, 9.04, 19.46], [6.64, 1.11, 19.46], [6.19, 3.87, 19.82], [1.11, 1.2, 19.82], [9.04, 6.28, 19.82], [3.96, 8.95, 19.82], [7.61, 7.61, 20.79], [7.61, 2.54, 20.79], [2.54, 2.54, 20.79], [2.54, 7.61, 20.79], [5.08, 0.34, 20.79], [0.0, 4.73, 20.79], [0.0, 9.81, 20.79], [5.08, 5.42, 20.79], [9.04, 1.2, 21.76], [3.96, 3.87, 21.76], [6.19, 8.95, 21.76], [1.11, 6.28, 21.76], [3.51, 1.11, 22.13], [1.57, 9.04, 22.13], [6.64, 6.19, 22.13], [8.58, 3.96, 22.13], [3.87, 6.64, 22.22], [6.28, 1.57, 22.22], [8.95, 8.58, 22.22], [1.2, 3.51, 22.22], [2.54, 5.08, 22.96], [7.61, 0.0, 22.96], [9.85, 2.51, 23.34], [0.35, 7.62, 23.34], [5.37, 7.64, 23.35], [4.72, 2.53, 23.33], [7.62, 5.08, 23.7], [2.53, 0.0, 23.68], [6.27, 3.53, 24.56], [3.81, 8.59, 24.45], [1.24, 1.57, 24.46], [8.97, 6.62, 24.6], [6.59, 9.08, 24.46], [8.65, 1.07, 24.49], [3.46, 3.92, 24.45], [1.6, 6.23, 24.46], [1.06, 8.95, 24.88], [6.22, 6.28, 24.93], [3.98, 1.19, 24.87], [9.01, 3.87, 24.95], [2.65, 2.44, 25.99], [2.4, 7.72, 26.0], [7.64, 7.79, 25.77], [7.6, 2.38, 25.78], [0.19, 5.35, 25.79], [5.0, 9.83, 25.91], [4.92, 4.79, 25.75], [0.04, 0.33, 25.94], [3.87, 6.3, 26.74], [8.93, 9.04, 26.84], [1.14, 3.81, 26.85], [6.24, 1.17, 26.76], [1.55, 1.06, 27.21], [3.54, 9.02, 27.26], [8.89, 1.66, 27.34], [1.13, 6.51, 27.25], [3.99, 3.61, 27.18], [6.28, 8.54, 27.18], [7.53, 0.02, 27.95], [2.58, 5.06, 28.01], [4.71, 7.58, 28.19], [0.48, 2.43, 28.31], [2.26, 3.39, 29.35], [6.07, 6.32, 29.04], [1.09, 4.61, 48.96], [4.54, 0.99, 47.38], [3.7, 4.55, 48.0], [3.03, 1.14, 47.81], [2.07, 4.83, 47.8], [5.23, 2.38, 47.29], [8.76, 3.08, 47.21], [4.97, 4.0, 47.23], [1.78, 4.02, 46.39], [4.92, 4.36, 45.66], [1.48, 4.22, 44.84], [4.0, 1.01, 44.74], [10.03, 4.43, 44.58], [2.42, 1.39, 44.38], [2.12, 5.55, 44.21], [2.16, 2.95, 44.06], [8.71, 3.74, 43.97], [5.29, 3.92, 43.13], [8.59, 4.01, 42.38], [5.07, 4.03, 41.53], [0.85, 4.18, 41.33], [3.5, 4.25, 41.23], [9.42, 4.51, 41.09], [2.4, 1.96, 40.95], [5.72, 2.7, 40.85], [2.18, 3.54, 40.65], [8.91, 3.68, 39.8], [2.06, 3.76, 39.06], [8.69, 3.79, 38.21], [4.47, 3.94, 38.01], [3.74, 0.63, 37.91], [2.89, 4.26, 37.77], [9.41, 5.11, 37.62], [9.34, 2.46, 37.53], [5.8, 3.3, 37.33], [2.39, 3.44, 36.48], [5.69, 3.52, 35.73], [2.14, 3.55, 34.89], [8.07, 3.7, 34.8], [0.55, 3.76, 34.67], [3.21, 0.68, 34.5], [2.82, 4.86, 34.27], [2.81, 2.23, 34.24], [9.37, 3.09, 34.07], [5.98, 3.19, 33.2], [9.15, 3.37, 32.51], [5.73, 3.28, 31.6], [1.49, 3.42, 31.77], [4.14, 3.41, 31.32], [10.11, 3.73, 31.24], [2.85, 1.25, 30.85], [9.89, 5.34, 30.96], [2.7, 2.89, 30.8], [9.64, 2.85, 30.01], [7.86, 1.23, 48.96], [1.16, 7.76, 47.38], [0.32, 1.16, 48.0], [9.79, 7.9, 47.81], [8.83, 1.45, 47.8], [1.85, 9.15, 47.29], [5.37, 9.85, 47.21], [1.58, 0.62, 47.23], [8.55, 0.63, 46.39], [1.54, 0.98, 45.66], [8.24, 0.83, 44.84], [0.62, 7.77, 44.74], [6.65, 1.04, 44.58], [9.19, 8.16, 44.38], [8.89, 2.17, 44.21], [8.93, 9.72, 44.06], [5.33, 0.36, 43.97], [1.91, 0.53, 43.13], [5.21, 0.62, 42.38], [1.69, 0.64, 41.53], [7.62, 0.8, 41.33], [0.11, 0.87, 41.23], [6.04, 1.12, 41.09], [9.17, 8.73, 40.95], [2.34, 9.47, 40.85], [8.94, 0.15, 40.65], [5.53, 0.29, 39.8], [8.83, 0.38, 39.06], [5.31, 0.4, 38.21], [1.09, 0.56, 38.01], [0.35, 7.4, 37.91], [9.66, 0.88, 37.77], [6.03, 1.72, 37.62], [5.96, 9.23, 37.53], [2.42, 10.06, 37.33], [9.16, 0.05, 36.48], [2.3, 0.14, 35.73], [8.88, 0.21, 34.9], [4.78, 0.39, 34.81], [7.33, 0.35, 34.62], [9.85, 7.29, 34.39], [9.62, 1.49, 34.31], [9.53, 9.01, 33.95], [5.99, 9.82, 34.0], [2.93, 9.98, 33.18], [5.87, 10.04, 32.41], [2.44, 10.07, 31.64], [8.37, 0.2, 31.91], [0.82, 0.08, 31.81], [6.86, 0.43, 31.22], [9.8, 8.02, 31.4], [6.46, 1.98, 30.98], [9.64, 9.44, 32.12], [6.86, 9.79, 29.85], [4.48, 7.99, 48.96], [7.92, 4.37, 47.38], [7.09, 7.93, 48.0], [6.41, 4.52, 47.81], [5.45, 8.21, 47.8], [8.62, 5.77, 47.29], [1.99, 6.46, 47.21], [8.35, 7.39, 47.23], [5.17, 7.4, 46.39], [8.3, 7.74, 45.66], [4.86, 7.6, 44.84], [7.39, 4.39, 44.74], [3.26, 7.81, 44.58], [5.8, 4.77, 44.38], [5.51, 8.94, 44.21], [5.54, 6.34, 44.06], [1.95, 7.13, 43.97], [8.67, 7.3, 43.13], [1.82, 7.39, 42.38], [8.45, 7.41, 41.53], [4.23, 7.57, 41.33], [6.88, 7.64, 41.23], [2.65, 7.89, 41.09], [5.79, 5.35, 40.95], [9.1, 6.08, 40.85], [5.56, 6.92, 40.65], [2.15, 7.06, 39.8], [5.45, 7.15, 39.06], [1.93, 7.17, 38.21], [7.86, 7.33, 38.01], [7.12, 4.01, 37.91], [6.28, 7.65, 37.77], [2.65, 8.49, 37.62], [2.58, 5.84, 37.53], [9.18, 6.68, 37.33], [5.77, 6.82, 36.48], [9.07, 6.91, 35.73], [5.51, 6.92, 34.88], [1.3, 7.12, 34.5], [3.94, 7.12, 34.54], [6.51, 4.03, 34.46], [6.21, 8.25, 34.31], [6.2, 5.61, 34.22], [2.65, 6.41, 33.88], [9.18, 6.41, 33.25], [2.55, 6.57, 32.28], [9.09, 6.56, 31.62], [4.98, 6.94, 31.39], [7.58, 6.82, 31.19], [3.4, 7.16, 31.01], [6.39, 4.61, 31.03], [3.0, 8.75, 30.91], [6.21, 6.17, 30.61], [3.16, 6.53, 29.56]], "relaxed_positions_A": [[8.84, 6.26, 7.04], [6.41, 3.89, 7.04], [5.58, 2.58, 8.25], [9.66, 7.57, 8.25], [2.54, 10.15, 8.8], [7.62, 5.08, 8.27], [1.37, 8.39, 8.94], [8.96, 3.63, 9.28], [6.27, 6.53, 9.28], [3.72, 1.76, 8.94], [8.68, 9.07, 9.3], [6.56, 1.08, 9.31], [6.18, 3.77, 9.89], [1.16, 1.14, 9.79], [9.04, 6.38, 9.89], [3.92, 9.01, 9.79], [7.53, 7.68, 10.55], [7.7, 2.47, 10.55], [2.54, 2.45, 10.7], [2.54, 7.7, 10.71], [5.19, 0.32, 10.65], [9.93, 4.76, 10.74], [10.04, 9.84, 10.65], [5.3, 5.39, 10.73], [9.04, 1.22, 11.65], [3.9, 3.89, 11.57], [6.19, 8.94, 11.65], [1.18, 6.27, 11.57], [3.56, 1.08, 11.96], [1.52, 9.07, 11.96], [6.69, 6.25, 12.09], [8.54, 3.91, 12.09], [3.91, 6.62, 11.91], [6.31, 1.55, 12.11], [8.92, 8.61, 12.11], [1.17, 3.53, 11.91], [2.54, 5.07, 12.82], [7.61, 0.0, 12.87], [9.8, 2.53, 13.19], [0.31, 7.62, 13.17], [5.43, 7.62, 13.19], [4.77, 2.53, 13.17], [7.61, 5.08, 13.56], [2.54, 0.0, 13.53], [6.28, 3.51, 14.29], [3.87, 8.58, 14.29], [1.2, 1.57, 14.29], [8.95, 6.64, 14.29], [6.64, 9.04, 14.38], [8.58, 1.11, 14.38], [3.51, 3.96, 14.38], [1.57, 6.19, 14.38], [1.11, 8.95, 14.75], [6.19, 6.28, 14.75], [3.96, 1.2, 14.75], [9.04, 3.87, 14.75], [2.54, 2.54, 15.72], [2.54, 7.61, 15.72], [7.61, 7.61, 15.72], [7.61, 2.54, 15.72], [0.0, 5.42, 15.72], [5.08, 9.81, 15.72], [5.08, 4.73, 15.72], [0.0, 0.34, 15.72], [3.96, 6.28, 16.69], [9.04, 8.95, 16.69], [1.11, 3.87, 16.69], [6.19, 1.2, 16.69], [8.58, 6.19, 17.06], [6.64, 3.96, 17.06], [1.57, 1.11, 17.06], [3.51, 9.04, 17.06], [8.95, 1.57, 17.15], [1.2, 6.64, 17.15], [3.87, 3.51, 17.15], [6.28, 8.58, 17.15], [7.61, 0.0, 17.92], [2.54, 5.08, 17.92], [4.73, 7.61, 18.26], [5.42, 2.54, 18.26], [0.34, 2.54, 18.26], [9.81, 7.61, 18.26], [2.54, 0.0, 18.6], [7.61, 5.08, 18.6], [1.2, 8.58, 19.37], [8.95, 3.51, 19.37], [6.28, 6.64, 19.37], [3.87, 1.57, 19.37], [1.57, 3.96, 19.46], [3.51, 6.19, 19.46], [8.58, 9.04, 19.46], [6.64, 1.11, 19.46], [6.19, 3.87, 19.82], [1.11, 1.2, 19.82], [9.04, 6.28, 19.82], [3.96, 8.95, 19.82], [7.61, 7.61, 20.79], [7.61, 2.54, 20.79], [2.54, 2.54, 20.79], [2.54, 7.61, 20.79], [5.08, 0.34, 20.79], [0.0, 4.73, 20.79], [0.0, 9.81, 20.79], [5.08, 5.42, 20.79], [9.04, 1.2, 21.76], [3.96, 3.87, 21.76], [6.19, 8.95, 21.76], [1.11, 6.28, 21.76], [3.51, 1.11, 22.13], [1.57, 9.04, 22.13], [6.64, 6.19, 22.13], [8.58, 3.96, 22.13], [3.87, 6.64, 22.22], [6.28, 1.57, 22.22], [8.95, 8.58, 22.22], [1.2, 3.51, 22.22], [2.54, 5.08, 22.96], [7.61, 0.0, 22.96], [9.85, 2.52, 23.34], [0.35, 7.62, 23.33], [5.37, 7.64, 23.34], [4.72, 2.52, 23.33], [7.62, 5.08, 23.7], [2.53, 0.0, 23.68], [6.27, 3.52, 24.55], [3.82, 8.58, 24.45], [1.23, 1.57, 24.46], [8.98, 6.62, 24.59], [6.59, 9.08, 24.46], [8.64, 1.08, 24.49], [3.46, 3.92, 24.45], [1.6, 6.22, 24.47], [1.06, 8.95, 24.88], [6.23, 6.27, 24.94], [3.98, 1.19, 24.86], [9.0, 3.88, 24.96], [2.65, 2.44, 25.98], [2.4, 7.71, 26.0], [7.64, 7.79, 25.76], [7.6, 2.39, 25.78], [0.18, 5.35, 25.79], [4.99, 9.82, 25.91], [4.92, 4.78, 25.74], [0.03, 0.33, 25.93], [3.88, 6.3, 26.74], [8.93, 9.04, 26.82], [1.14, 3.81, 26.84], [6.24, 1.16, 26.74], [1.55, 1.05, 27.21], [3.54, 9.02, 27.26], [8.89, 1.66, 27.35], [1.13, 6.5, 27.25], [3.99, 3.61, 27.17], [6.28, 8.53, 27.17], [7.52, 0.01, 27.92], [2.59, 5.06, 27.99], [4.71, 7.58, 28.18], [0.48, 2.43, 28.29], [2.27, 3.4, 29.35], [6.08, 6.34, 29.05], [1.1, 4.62, 48.95], [4.54, 0.99, 47.38], [3.71, 4.55, 48.0], [3.03, 1.14, 47.8], [2.07, 4.83, 47.79], [5.24, 2.39, 47.28], [8.76, 3.08, 47.2], [4.97, 4.01, 47.22], [1.79, 4.02, 46.38], [4.92, 4.37, 45.65], [1.48, 4.22, 44.83], [4.01, 1.01, 44.73], [10.04, 4.43, 44.57], [2.43, 1.39, 44.37], [2.13, 5.56, 44.2], [2.17, 2.96, 44.05], [8.72, 3.75, 43.96], [5.29, 3.92, 43.12], [8.59, 4.01, 42.37], [5.07, 4.03, 41.52], [0.85, 4.19, 41.32], [3.5, 4.26, 41.22], [9.42, 4.51, 41.08], [2.41, 1.97, 40.94], [5.72, 2.71, 40.85], [2.18, 3.54, 40.64], [8.92, 3.68, 39.8], [2.07, 3.77, 39.05], [8.7, 3.79, 38.2], [4.48, 3.95, 38.0], [3.74, 0.63, 37.9], [2.9, 4.27, 37.76], [9.42, 5.11, 37.62], [9.35, 2.47, 37.52], [5.8, 3.3, 37.32], [2.39, 3.44, 36.47], [5.69, 3.53, 35.72], [2.14, 3.55, 34.88], [8.07, 3.7, 34.8], [0.56, 3.76, 34.68], [3.21, 0.68, 34.49], [2.82, 4.87, 34.27], [2.83, 2.23, 34.23], [9.38, 3.1, 34.06], [5.99, 3.18, 33.2], [9.16, 3.38, 32.51], [5.74, 3.29, 31.59], [1.5, 3.42, 31.78], [4.15, 3.42, 31.33], [10.12, 3.72, 31.23], [2.87, 1.27, 30.86], [9.89, 5.34, 30.95], [2.71, 2.9, 30.8], [9.66, 2.83, 30.01], [7.87, 1.23, 48.95], [1.16, 7.76, 47.38], [0.32, 1.17, 48.0], [9.8, 7.91, 47.8], [8.84, 1.45, 47.79], [1.85, 9.16, 47.28], [5.38, 9.85, 47.2], [1.59, 0.62, 47.22], [8.55, 0.64, 46.38], [1.54, 0.98, 45.65], [8.25, 0.84, 44.83], [0.62, 7.78, 44.73], [6.65, 1.05, 44.57], [9.19, 8.16, 44.37], [8.89, 2.17, 44.2], [8.93, 9.72, 44.05], [5.34, 0.36, 43.96], [1.91, 0.54, 43.12], [5.21, 0.63, 42.37], [1.69, 0.65, 41.52], [7.62, 0.81, 41.32], [0.12, 0.88, 41.22], [6.04, 1.13, 41.08], [9.18, 8.73, 40.94], [2.34, 9.47, 40.85], [8.95, 0.16, 40.64], [5.54, 0.3, 39.8], [8.83, 0.39, 39.05], [5.32, 0.41, 38.2], [1.09, 0.57, 38.0], [0.36, 7.4, 37.9], [9.66, 0.89, 37.76], [6.03, 1.73, 37.62], [5.96, 9.23, 37.52], [2.42, 10.07, 37.32], [9.16, 0.06, 36.47], [2.31, 0.15, 35.72], [8.88, 0.22, 34.89], [4.78, 0.39, 34.8], [7.33, 0.35, 34.62], [9.86, 7.29, 34.38], [9.63, 1.49, 34.3], [9.53, 9.01, 33.95], [5.99, 9.83, 33.99], [2.91, 9.97, 33.17], [5.87, 10.06, 32.4], [2.45, 10.08, 31.63], [8.37, 0.19, 31.91], [0.83, 0.08, 31.8], [6.87, 0.43, 31.2], [9.84, 8.0, 31.43], [6.48, 1.99, 30.97], [9.65, 9.44, 32.11], [6.85, 9.79, 29.84], [4.48, 8.0, 48.95], [7.93, 4.38, 47.38], [7.09, 7.93, 48.0], [6.41, 4.53, 47.8], [5.46, 8.22, 47.79], [8.62, 5.77, 47.28], [2.0, 6.47, 47.2], [8.35, 7.39, 47.22], [5.17, 7.41, 46.38], [8.31, 7.75, 45.65], [4.87, 7.61, 44.83], [7.39, 4.39, 44.73], [3.27, 7.82, 44.57], [5.81, 4.78, 44.37], [5.51, 8.94, 44.2], [5.55, 6.34, 44.05], [1.95, 7.13, 43.96], [8.68, 7.31, 43.12], [1.83, 7.39, 42.37], [8.46, 7.42, 41.52], [4.24, 7.57, 41.32], [6.88, 7.64, 41.22], [2.66, 7.89, 41.08], [5.79, 5.35, 40.94], [9.11, 6.09, 40.85], [5.56, 6.93, 40.64], [2.15, 7.06, 39.8], [5.45, 7.15, 39.05], [1.93, 7.18, 38.2], [7.86, 7.33, 38.0], [7.12, 4.02, 37.9], [6.28, 7.65, 37.76], [2.65, 8.49, 37.62], [2.58, 5.85, 37.52], [9.19, 6.68, 37.32], [5.78, 6.82, 36.47], [9.07, 6.91, 35.72], [5.52, 6.93, 34.87], [1.3, 7.13, 34.5], [3.95, 7.12, 34.55], [6.51, 4.03, 34.45], [6.22, 8.26, 34.3], [6.21, 5.62, 34.22], [2.66, 6.42, 33.87], [9.18, 6.39, 33.25], [2.55, 6.59, 32.28], [9.1, 6.56, 31.62], [4.99, 6.95, 31.41], [7.6, 6.84, 31.2], [3.41, 7.17, 31.01], [6.41, 4.63, 31.04], [3.01, 8.76, 30.91], [6.22, 6.19, 30.61], [3.18, 6.52, 29.56]], "largest_force_eV_per_A": 0.068}, "notes_on_the_results": {"warnings": ["In₂O₃'s bare levels, and so the dipole, are those of its partly filled plane, and may be far from a real surface's. So may the line-up, where the crystals hardly bond.", "Alone, the slab of SiO₂ has states deep in its gap, as a face that isn't fully reconstructed does. Its bare levels, the dipole and the work may therefore be far from a real surface's, and so may the line-up where the crystals hardly bond.", "The joined cell has rearranged, moving an atom of O in In₂O₃ by 2.6 Å and an atom of Si in SiO₂ by 1.4 Å, and another search could end elsewhere.", "The crystals have begun to react or mix, and the values include that. These atoms have lost at least half of their shortest bonds to their own crystal, and are bonded to the other: 1 O of In₂O₃ (from In to Si).", "Alone, the slab of SiO₂ has rearranged, moving an atom of O by 1.9 Å. Its bare levels are that slab's, and the work is measured against it.", "The joined cell is the search's own, and wasn't started again from the lower bare film, so it may not be the lowest. A lower one would have a higher work, and could have another line-up and dipole.", "The comparison with measurements had each search's own bare slabs and joined cell, so it doesn't test a work that is found this way."]}, "run_times": ["structure search with the learned potential PET-MAD and D3 (322 atoms): 3,032 s on 16 vCPUs (AMD EPYC).", "r²SCAN+rVV10 potentials and edges of a bulk crystal in our DFT code, 2 runs (9 to 40 atoms): 8 to 42 s each on 16 vCPUs (AMD EPYC, Intel Xeon).", "HSE06 band edges of a bulk crystal in our DFT code (40 atoms): 15 s on 60 vCPUs (AMD EPYC).", "HSE06 band edges of a bulk crystal in our DFT code (9 atoms): 16 s on 16 vCPUs (AMD EPYC).", "r²SCAN+rVV10 relaxation of a slab in our DFT code, 5 runs (160 to 322 atoms): 193 to 1,164 s each on 16 vCPUs (AMD EPYC).", "r²SCAN+rVV10 single point of a slab in our DFT code, 5 runs (160 to 322 atoms): 59 to 310 s each on 16 vCPUs (AMD EPYC, Intel Xeon).", "r²SCAN+rVV10 relaxation of the film that starts from the table's slab in our DFT code (162 atoms): 241 s on 16 vCPUs (Intel Xeon).", "r²SCAN+rVV10 single point of the film that starts from the table's slab in our DFT code (162 atoms): 51 s on 16 vCPUs (Intel Xeon).", "HSE06 band edges of In₂O₃, at listed points and over the zone, in our DFT code (40 atoms): 23 s on 16 vCPUs (Intel Xeon).", "HSE06 band edges of SiO₂, at listed points and over the zone, in our DFT code (9 atoms): 8 s on 16 vCPUs (AMD EPYC)."]}